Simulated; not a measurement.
{"series": "Local modes of an interstitial atom in θ-Al₂O₃", "what_changes": "the atom, with its charge", "about": "These values are gathered from the members' own records, and the series may have further members that aren't given here. A pair of members is compared in the methods that have both. The methods disagree on it if two put it in opposite orders, each by more than any stated margin, and it's otherwise too close to tell if one is within that margin. Signs are counted likewise. A percentage is null where the mean size is within the margin. Agreement between methods doesn't show that they're right.", "quantities": [{"quantity": "the harmonic wavenumber of the highest local vibrational mode of the defect's light atoms and their neighbours, in cm⁻¹", "methods_and_checks": ["Plane-wave PAW DFT in VASP, by finite displacements, in cells of 64 to 224 sites. Each method relaxes the defect itself, on one fixed lattice. A mode counts as local only outside the host's phonon bands, so a defect with none may still vibrate faster than one whose mode lies in a gap between them. Another method's value is for the mode that is highest in r²SCAN, though it may not be that method's own highest. It's r²SCAN's value times their ratio, which may be from a smaller cell or fewer k-points. A small v is a vacancy. For modes of H, r²SCAN passed a check against 43 measured lines, mostly stretches, in Si, Ge, III–V and II–VI compounds and oxides. Taking the anharmonic fundamental where one is given, it was 3.3% off on average and 12% at worst, and its changes between defects in one host were 15% off, with the right sign in all 61 that were over 3%. Ten of those stretches have only a harmonic value, which was 5% too high on average. With the same anharmonic shifts, HSE06 was about 4% off (mostly too high), PBEsol 6% (mostly too low) and RPBE 3%."], "members": [{"member": "H_i(+1)", "note": "In r²SCAN it lies 276% above the host's phonon bands. The light atom with the largest share is H (94%), which is nearest to O at 0.97 Å.", "r²SCAN": 3592.0, "HSE06": 3671.0, "PBEsol": 3382.0, "RPBE": 3483.0}, {"member": "H_i(-1)", "note": "In r²SCAN it lies 116% above the host's phonon bands. The light atom with the largest share is H (98%), which is nearest to Al at 1.61 Å and Al at 1.61 Å.", "r²SCAN": 2064.0, "HSE06": 2032.0, "PBEsol": 1978.0, "RPBE": 2036.0}], "agreement": {"margin": 10.0, "all methods": {"on_each_member's_sign": {"agree": 2, "disagree": 0}, "on_each_pair's_order": {"agree": 1, "disagree": 0}}, "HSE06 against r²SCAN": {"on_each_member's_sign": {"agree": 2, "disagree": 0}, "on_each_pair's_order": {"agree": 1, "disagree": 0}, "mean_difference": 23.5, "mean_absolute_difference_as_percent_of_the_mean_size": 2.0, "mean_absolute_difference_in_changes_between_members_as_percent_of_their_mean_size": 7.3}, "PBEsol against r²SCAN": {"on_each_member's_sign": {"agree": 2, "disagree": 0}, "on_each_pair's_order": {"agree": 1, "disagree": 0}, "mean_difference": -148.0, "mean_absolute_difference_as_percent_of_the_mean_size": 5.2, "mean_absolute_difference_in_changes_between_members_as_percent_of_their_mean_size": 8.1}, "RPBE against r²SCAN": {"on_each_member's_sign": {"agree": 2, "disagree": 0}, "on_each_pair's_order": {"agree": 1, "disagree": 0}, "mean_difference": -68.5, "mean_absolute_difference_as_percent_of_the_mean_size": 2.4, "mean_absolute_difference_in_changes_between_members_as_percent_of_their_mean_size": 5.3}}}]}